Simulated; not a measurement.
{"property": "local vibrational modes of a defect", "host": "SiGe, ordered as zinc blende (the real alloy is random)", "formula": "SiGe", "defect": "P on a site of Ge paired with P on a site of Si", "symbol": "P_Ge–P_Si", "charge": "+1", "space_group_of_the_host": "F-43m", "series": ["Local modes of P on a site of Ge paired with another defect, in SiGe, ordered as zinc blende (the real alloy is random)", "Local modes of P_Ge–P_Si in SiGe, ordered as zinc blende (the real alloy is random), by charge", "Local modes of P_Ge–P_Si(+1) across hosts"], "method": "Every value is calculated by DFT, and not measured, in the plane-wave PAW program VASP 6.6.1, and is in the meta-GGA r²SCAN unless it's under another method's name. The cell has 64 sites, on the lattice of r²SCAN in our DFT code, with a shifted 2×2×2 k-mesh, a cutoff of 500 eV and the PAW files Ge_d, P_GW and Si. Its charge has a uniform background, and its forces no correction for that. Each run began with a rough one in PBEsol, from neutral atoms, whose mismatch in charge can set off a BRMIX warning there. The form and spin that it starts from were the lowest at this charge in HSE06, in a search of many sites, shapes and spins in our DFT code, on an earlier build, in which this charge is stable for some Fermi levels. That leaves out states whose carrier spreads into the host's bands. Such a search misses a lower form in about 4% of cases. r²SCAN relaxed that start, and moved each light atom (P#1 and P#2) by ±0.02 Å along three axes. The other force constants began as the perfect supercell's in r²SCAN, with guessed springs for new bonds. Those that a local mode needs were then calculated, by further moves along it, until at least 95% of it lay along calculated moves. That analysis is by our own code. To compare methods, r²SCAN, the screened hybrid HSE06 and the GGAs PBEsol and RPBE were each set to relax the defect in a cell of 64 sites with one k-point, and to move it there along the highest of those modes, up to three (only the highest of a degenerate set), allowing for a small change in their shape. All keep that one lattice. Each method's own would change its values. There is no dispersion term, spin–orbit coupling, temperature or zero-point expansion of the lattice.", "lab_check": "For modes of heavier atoms, r²SCAN passed a check against 45 measured lines in semiconductors, with none in an oxide. It found no mode for one. Its harmonic values of the rest were 2.0% off on average and 9% at worst, and its changes between defects in one host were 8% off, with the right sign in 269 of the 270 that were over 3%. HSE06 was about 2% off, and PBEsol and RPBE 3 to 4% too low. Over both H and heavier atoms, 45 isotope shifts were 4.6% off. Most of the measured lines were read in abstracts, reviews and tables, and no mode in a gap of the host's bands was among them.", "known_error": "No larger cell was tried in this host. In silicon, a cell of this size with this k-mesh mostly gave wavenumbers up to 3% lower than one of 216 sites, and another structure for H beside Pt or Ag. Harder PAW files at 950 eV changed 115 defects' modes by 0.5% on average and 7% at most. Moving every atom changed three defects' by at most 0.2%. A mode near a band's edge can count as local in one cell and not in another, and one can be missed if it's weakly localised, above all in a gap, or if it lies mostly on a displaced neighbour. Under 1,000 cm⁻¹ HSE06's values, which come from its forces, are now and then rough. ", "definitions": "A local mode here lies outside the perfect crystal's phonon bands (over 1% above their top, or in a gap and 2.5% clear of them), and has at least 30% of its kinetic energy on the light atoms and their neighbours. The defect's other atoms may have modes of their own, which are given apart, and only where they were calculated and lie over 2% above the bands. The point group is that of the atoms within about 3 Å of the defect, to 0.05 Å. Modes that it makes degenerate are given as one, at their mean, since the cell's shape and its k-points can split them, and can lower the point group too. Wavenumbers are harmonic unless they're called anharmonic, and are for each element's commonest isotope. Whether a mode shows in infrared absorption or Raman scattering isn't calculated. A light atom's force constants and own wavenumbers are with every other atom held, along its three principal axes, and aren't lines of a spectrum. Its quartiles are those of the wavenumbers among which its kinetic energy along that axis is shared once all atoms move. Inside the host's bands these are rough, since they rest mostly on the perfect crystal's force constants, and are no sharp lines. A small v is a vacancy.", "notes": ["The perfect host's force constants were calculated with the PAW file Ge_d_GW in place of Ge_d.", "PBEsol has no values, as by our test it relaxed to another structure, or put the unpaired electrons elsewhere."], "structure_in_r²SCAN": {"shape": "One P lies on a 4-fold site of Ge, with 3 Si at 2.30 Å and 1 P at 2.71 Å. One P lies on a 4-fold site of Si, with 3 Ge at 2.38 Å and 1 P at 2.71 Å. Those two atoms are 2.71 Å apart.", "point_group": "C3v", "atoms_Å": {"P#1": "0.000 0.000 0.000", "P#2": "1.562 -1.563 -1.565", "Si#3": "-1.282 1.282 -1.420", "Si#4": "1.419 1.283 1.282", "Si#5": "-1.283 -1.419 1.282", "Ge#6": "2.913 -0.143 -2.914", "Ge#7": "0.143 -2.913 -2.914", "Ge#8": "2.912 -2.913 -0.144"}, "largest_force_left_eV/Å": 0.008}, "electrons_in_r²SCAN": {"net_spin_μB": 1, "moments_in_the_atoms'_spheres_μB": {"P#1": 0.2, "P#2": 0.21}, "least_gap_within_one_spin_at_the_k_point_eV": 0.59, "energies_of_other_net_spins_above_it_unrelaxed_with_64_sites_and_one_k_point_eV": {"3 μB": 1.33}}, "top_of_the_host's_phonon_bands_in_r²SCAN": "416 cm⁻¹, from the force constants of a perfect cell of 216 sites.", "local_modes": [{"r²SCAN_wavenumber_cm⁻¹": 437, "degeneracy": 2, "split_in_this_cell_into_cm⁻¹": [437, 437], "lies": "5% above the host's phonon bands", "shares_of_its_kinetic_energy": {"P#1": 0.41, "Si#3": 0.16, "Si#4": 0.16, "Si#5": 0.16}, "by_method_with_64_sites_and_one_k_point_cm⁻¹": {"r²SCAN": 440, "HSE06": 448, "RPBE": 436}, "methods'_range_as_%_of_their_mean": 2.6}], "light_atoms_in_r²SCAN": [{"atom": "P#1", "neighbours_Å": {"Si#4": 2.303, "Si#5": 2.303, "Si#3": 2.303, "P#2": 2.708}, "principal_axes": [{"axis": "0.81 0.49 0.32", "force_constant_eV/Å²": 12.6, "own_wavenumber_cm⁻¹": 333, "quartiles_cm⁻¹": [220, 250, 440]}, {"axis": "-0.10 0.65 -0.75", "force_constant_eV/Å²": 12.6, "own_wavenumber_cm⁻¹": 333, "quartiles_cm⁻¹": [220, 250, 440]}, {"axis": "0.58 -0.58 -0.58", "force_constant_eV/Å²": 5.69, "own_wavenumber_cm⁻¹": 224, "quartiles_cm⁻¹": [150, 210, 250]}]}, {"atom": "P#2", "neighbours_Å": {"Ge#6": 2.379, "Ge#7": 2.379, "Ge#8": 2.38, "P#1": 2.708}, "principal_axes": [{"axis": "0.70 0.71 -0.02", "force_constant_eV/Å²": 11.5, "own_wavenumber_cm⁻¹": 317, "quartiles_cm⁻¹": [340, 340, 340]}, {"axis": "-0.42 0.39 -0.82", "force_constant_eV/Å²": 11.5, "own_wavenumber_cm⁻¹": 317, "quartiles_cm⁻¹": [340, 340, 340]}, {"axis": "0.58 -0.58 -0.57", "force_constant_eV/Å²": 5.06, "own_wavenumber_cm⁻¹": 211, "quartiles_cm⁻¹": [140, 250, 250]}]}], "bonds_by_method_with_64_sites_and_one_k_point_Å": {"mean from P#1 to Si#4, Si#5 and Si#3": {"r²SCAN": 2.311, "HSE06": 2.311, "RPBE": 2.315}, "mean from P#2 to Ge#6, Ge#7 and Ge#8": {"r²SCAN": 2.384, "HSE06": 2.384, "RPBE": 2.4}}, "host_crystal": {"primitive_cell_Å": ["2.7734 -2.7734 0.0000", "-2.7734 0.0000 -2.7734", "2.7734 2.7734 0.0000"], "supercell_matrices": {"64 sites": [[2, 4, 2], [2, 0, 2], [2, 0, -2]]}}, "run_times": ["r²SCAN relaxation, force constants and local modes, in VASP, in the small cell, on a 2×2×2 k-mesh (64 atoms): 6,387 s on 32 vCPUs (AMD EPYC).", "r²SCAN relaxation and displacements, in VASP, in the small cell (64 atoms): 1,283 s on 16 vCPUs (Intel Xeon).", "HSE06 relaxation and displacements, in VASP, in the small cell (64 atoms): 1,532 s on 32 vCPUs (Intel Xeon).", "PBEsol relaxation and displacements, in VASP, in the small cell (64 atoms): 517 s on 16 vCPUs (AMD EPYC).", "RPBE relaxation and displacements, in VASP, in the small cell (64 atoms): 432 s on 16 vCPUs (Intel Xeon).", "r²SCAN single point at another spin, in VASP, in the small cell (64 atoms): 168 s on 16 vCPUs (AMD EPYC)."]}